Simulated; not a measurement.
{"reaction": "SiH(N(CH3)2)3 + GeH4 → SiH2(N(CH3)2)2 + GeH3N(CH3)2", "what": "Exchange of ligands in the gas: N(CH3)2 on Si changes places with H on the Ge of GeH4.", "about": "One reaction of two uncharged molecules in the gas. The first is a precursor for atomic layer or chemical vapour deposition, a fragment of one or the product of its earlier exchanges, and the other a co-reactant, etchant, by-product or radical that it may meet. Such reactions run where doses overlap, and are only analogues of those on a surface. The reaction was listed by rule, so the same pair may react faster in another way, and its molecules may never have been made. Each is taken as a monomer, though some, such as BH3 and many of Al's, dimerise. Formulas show which atoms are joined, and no multiple bonds.", "method": {"program": "PySCF 2.15.1, in Gaussian basis sets with density fitting. Elements beyond Kr have scalar-relativistic core potentials, and lighter ones no relativity.", "search": "The learned potential OrbMol-v2 searched each molecule's shapes, conformers and spins. It sought the path from random guesses with the bonds half made, and by drawing the free molecules together, and followed each saddle down on both sides. Isomers of one complex are taken to interconvert freely.", "structures": "The lowest few forms of each molecule and the lowest path's saddles were relaxed in ωB97X-D3(BJ), in def2-TZVP with def2-SVP on C and H. So were that path's intermediates, and the reactants' complex and the deepest one where the potential binds them by over 34 kJ/mol, in one whole spin. That functional also gave the harmonic vibrations (by finite differences), the dipoles, the Mayer bond orders and the Hirshfeld charges, whose free atoms are spherical, spin-restricted Hartree–Fock ones.", "energies": "Single points on those structures in def2-TZVPD, with no counterpoise correction. ωB97M-V is the main method, and each molecule has the spin that is lowest in it. Open shells are unrestricted, and so is a singlet saddle, pair's complex or molecule with a partly filled d shell, where ωB97X-D3(BJ) finds that lower. Those states were tested for stability only in that functional, from which the others start. The d⁰ molecules of Cr, Ru and Os were tested too, unless a doubt says otherwise, but are taken as open shells only where all four functionals prefer that by 8 kJ/mol or more, since exact exchange favours it. Other singlet molecules are restricted and untested. r²SCAN has no exact exchange, and usually puts barriers too low. Spin–orbit coupling is left out, but for the levels of free O, OH and halogen atoms, which are from separate first-order PBE0 runs in our DFT code.", "thermal_terms": "Ideal gases at 1 bar, of rigid rotors with unscaled harmonic vibrations, each in one conformer. The entropy of modes under about 100 cm⁻¹ is damped by Grimme's formula. All the methods share these terms.", "rates": "Transition-state theory from the free reactants over each saddle, with Eckart's tunnelling. That is in series with their meeting, as hard spheres 5 Å across, and with the products' parting, by detailed balance with such a meeting (or for a single product, with its falling apart at kT/h). They're forward rates, in the limit of high pressure, with any complex in a steady state. An error of 10 kJ/mol changes one eightfold at 300 °C. The shared entropies' error can be tenfold too, and isn't in the spread."}, "known_errors": ["Against measurements on small molecules, ωB97M-V missed three of our five marks. Its reaction enthalpies are off by 7 kJ/mol on average (8%) in 27 cases with no transition metal, which passed, and by 20 (24%) in 14 with one, which missed. Its 16 rates of abstraction are off threefold on average, which passed. Its 12 other rates are off twentyfold, and their changes between like cases by 106%, which missed. The worst are its only two of transition metals: Ti(NMe2)4 with NH3 is ten million times too slow, for no known reason, and Fe(CO)4 with H2, which changes spin, 20,000 times too fast. Its 20 activation energies are off by 7 kJ/mol (42%), which missed. In that order CCSD(T), which lacks that Ti case, is off by 6%, 16%, elevenfold, eightfold and 21%. Four more cases have no calculated rate. Nearly all the rates are of silanes and germanes, and none is of Mo, W, Ru, Rh or Ir, nor of an exchange between centres, a silylation, an addition to an oxo or a transfer of O.", "In 47 random cases with a rate, most of them small, a separate search from other random starts gave one over ten times higher in 1 (2%), by 300,000 times, and over ten times lower in 2.", "DFT refines only the potential's lowest saddle for a stage, unless that fails. "], "molecules": {"SiH(N(CH3)2)3": {"spin": "singlet", "reacting_bonds": ["Si–N 1.72 Å, order 1.14"], "charges_e": ["Si +0.41"], "dipole_D": 1.03, "symmetry_number": 3}, "GeH4": {"spin": "singlet", "reacting_bonds": ["Ge–H 1.53 Å, order 0.96"], "charges_e": ["Ge +0.24"], "dipole_D": 0.0, "symmetry_number": 12}, "SiH2(N(CH3)2)2": {"spin": "singlet", "reacting_bonds": ["Si–H 1.49 Å, order 0.94"], "charges_e": ["Si +0.38"], "dipole_D": 0.93, "symmetry_number": 2}, "GeH3N(CH3)2": {"spin": "singlet", "reacting_bonds": ["Ge–N 1.84 Å, order 1.00"], "charges_e": ["Ge +0.33"], "dipole_D": 0.6, "symmetry_number": 1}}, "reaction_enthalpy_at_298_K_kJ_mol": {"ωB97M-V": 76.2, "PW6B95-D3(BJ)": 72.3, "PBE0-D3(BJ)": 72.7, "r²SCAN-D4": 74.2, "range": "3.9 kJ/mol, 5% of their mean size", "signs": "agree"}, "of_which_zero_point_kJ_mol": 2.5, "reaction_entropy_at_298_K_J_mol_K": 41.0, "ωB97M-V_reaction_free_energy_at_1_bar_kJ_mol": {"100 °C": 60.6, "200 °C": 56.1, "300 °C": 51.5, "400 °C": 46.8}, "paths": [{"whole_spin": "singlet", "tries": 160, "path": "The lowest found. A lower one may exist.", "stages": [{"imaginary_mode_cm-1": "323i", "enthalpy_over_the_free_reactants_at_298_K_kJ_mol": {"ωB97M-V": 136.1, "PW6B95-D3(BJ)": 128.2, "PBE0-D3(BJ)": 123.4, "r²SCAN-D4": 127.8, "range": "12.7 kJ/mol, 10% of their mean size", "signs": "agree"}, "of_which_zero_point_kJ_mol": 11.4, "entropy_at_298_K_J_mol_K": -166.8, "parting": ["Si–N 1.86 Å, order 0.76", "Ge–H 1.72 Å, order 0.50"], "forming": ["Si–H 1.76 Å, order 0.36", "Ge–N 2.09 Å, order 0.49"], "charge_on_the_first_reactants_atoms_e": 0.03, "structure_Å": "C 0.00 0.00 0.00; H -1.03 -0.27 -0.30; H 0.23 -0.57 0.92; H 0.01 1.07 0.24; N 0.96 -0.30 -1.05; C 0.94 -1.70 -1.40; H -0.07 -2.02 -1.73; H 1.21 -2.34 -0.53; H 1.65 -1.93 -2.21; Si 1.87 0.96 -1.81; H 1.35 2.11 -0.99; N 3.62 1.13 -1.20; C 3.79 0.63 0.17; H 3.24 1.26 0.89; H 3.39 -0.40 0.24; H 4.85 0.62 0.44; C 4.20 2.47 -1.33; H 3.77 3.16 -0.59; H 3.98 2.86 -2.34; H 5.29 2.43 -1.19; N 1.65 1.65 -3.38; C 1.70 0.95 -4.65; H 2.45 1.40 -5.33; H 1.98 -0.11 -4.50; H 0.72 0.97 -5.16; C 1.20 3.02 -3.55; H 1.90 3.59 -4.19; H 1.14 3.53 -2.57; H 0.21 3.07 -4.02; Ge 4.40 -0.23 -2.59; H 4.40 -1.72 -3.07; H 4.62 0.71 -3.78; H 2.68 -0.36 -2.64; H 5.69 -0.24 -1.69"}]}], "rates": {"°C": [100, 200, 300, 400], "log10_rate_constant_cm3_per_molecule_and_s": {"ωB97M-V": [-34.2, -30.0, -27.2, -25.3], "PW6B95-D3(BJ)": [-33.1, -29.1, -26.5, -24.7], "PBE0-D3(BJ)": [-32.4, -28.6, -26.1, -24.3], "r²SCAN-D4": [-33.0, -29.1, -26.5, -24.6], "range": [1.8, 1.4, 1.1, 1.0]}, "ωB97M-V_log10_chance_per_collision": [-24.6, -20.5, -17.8, -15.9], "ωB97M-V_limited_at_300_°C_by": "a saddle", "ωB97M-V_tunnelling_factor_at_the_highest_saddle": [1.1, 1.0, 1.0, 1.0]}, "run_times": ["search over shapes, conformers and spins, with the learned potential OrbMol-v2 (29 atoms): 83 s on 16 vCPUs (AMD EPYC).", "ωB97X-D3(BJ) relaxations and vibrations, and single points in four functionals, in PySCF (29 atoms): 1,733 s on 16 vCPUs (AMD EPYC).", "search over shapes, conformers and spins, with the learned potential OrbMol-v2, 3 runs (5 to 21 atoms): 10 to 109 s each on 4 vCPUs (AMD EPYC, Intel Xeon).", "ωB97X-D3(BJ) relaxations and vibrations, and single points in four functionals, in PySCF (5 atoms): 24 s on 4 vCPUs (AMD EPYC).", "ωB97X-D3(BJ) relaxations and vibrations, and single points in four functionals, in PySCF, 2 runs (13 to 21 atoms): 267 to 731 s each on 8 vCPUs (AMD EPYC, Intel Xeon).", "search for a reaction's path, with the learned potential OrbMol-v2, 2 runs (34 atoms): 2,445 to 2,679 s each on 16 vCPUs (AMD EPYC).", "ωB97X-D3(BJ) saddle search and vibrations, and single points in four functionals, in PySCF (34 atoms): 3,589 s on 16 vCPUs (AMD EPYC)."]}